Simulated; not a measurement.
{"formula": "Sc2VC3", "space_group": "Pbam", "property": "plasma frequency and Fermi velocity", "method": {"name": "r²SCAN", "program": "The DFT code and BoltzTraP2 26.3.1", "known_error": "In our tests on 28 metals, its plasma frequencies missed the measured ones by 13% in the median and were mostly too high, most of all in the magnets Fe and FeSn, at 1.7 and 2.6 times the measured."}, "notes": ["BoltzTraP2 interpolated the bands from 154 irreducible k-points. The sums over the Fermi surface are at 300 K, without spin–orbit coupling. The plasma frequency is Drude's, unscreened. All electrons are taken to have one mean free path λ, which isn't calculated. Correlations that make electrons heavier are left out."], "structure": {"cell": {"a": 5.816, "b": 14.299, "c": 3.29}, "sites": [["Sc", "2a", 0, 0, 0], ["Sc", "2d", 0, 0.5, 0.5], ["Sc", "4g", 0.1261, 0.3144, 0], ["V", "4h", 0.1958, 0.1541, 0.5], ["C", "4g", 0.18, 0.5905, 0], ["C", "4h", 0.1108, 0.7787, 0.5], ["C", "4h", 0.1398, 0.8837, 0.5]], "relaxed_in": "r²SCAN", "starting_structure": "a guess, made by putting other elements into another crystal's structure, and relaxing or resizing it with learned potentials"}, "values": {"plasma_frequency_eV": 2.54, "rms_fermi_velocity_1e5_m_per_s": 2.57, "resistivity_times_mean_free_path_1e-16_ohm_m2": 21.6, "lowest_plasma_frequency_eV": 2.03, "highest_plasma_frequency_eV": 3.19, "resistivity_times_mean_free_path_along_best_axis_1e-16_ohm_m2": 13.5, "resistivity_times_mean_free_path_along_worst_axis_1e-16_ohm_m2": 36.3}, "ground_state": {"method": "r²SCAN", "program": "dft", "energy_above_hull_meV_per_atom": 3, "magnetic_order": "none"}, "notes_on_the_results": {"notes": ["The plasma frequency is 3.19 eV along c, 2.23 along a and 2.03 along b, with a root mean square of 2.54. On their own k-mesh, these sums have 0.43 states per eV and atom at the Fermi level.", "The resistivity times λ is 13.5 × 10⁻¹⁶ Ω m² along c, 26.6 along a and 36.3 along b, with a harmonic mean of 21.6."]}, "run_times": {"this_property": ["r²SCAN single point with band energies, 3 runs (24 atoms, 160 k-points): from 15 s (bands at 64 k-points) to 33 s (bands at 320 k-points) on 16 vCPUs, summing to 75 s.", "BoltzTraP2, band interpolation and Boltzmann transport, 2 runs (24 atoms, 9 bands): 2 s (64 irreducible k-points) and 3 s (154 irreducible k-points) on 4 vCPUs (AMD EPYC).", "Together these used 20 vCPU-minutes."]}}